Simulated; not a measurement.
{"reaction": "SiH(N(CH3)2)3 + NH2 → SiH(N(CH2)(CH3))(N(CH3)2)2 + NH3", "what": "Abstraction in the gas: NH2 takes H from C.", "about": "One reaction of two uncharged molecules in the gas. The first is a precursor for atomic layer or chemical vapour deposition, a fragment of one or the product of its earlier exchanges, and the other a co-reactant, etchant, by-product or radical that it may meet. Such reactions run where doses overlap, and are only analogues of those on a surface. The reaction was listed by rule, so the same pair may react faster in another way, and its molecules may never have been made. Each is taken as a monomer, though some, such as BH3 and many of Al's, dimerise. Formulas show which atoms are joined, and no multiple bonds.", "method": {"program": "PySCF 2.15.1, in Gaussian basis sets with density fitting. Elements beyond Kr have scalar-relativistic core potentials, and lighter ones no relativity.", "search": "The learned potential OrbMol-v2 searched each molecule's shapes, conformers and spins. It sought the path from random guesses with the bonds half made, and by drawing the free molecules together, and followed each saddle down on both sides. Isomers of one complex are taken to interconvert freely.", "structures": "The lowest few forms of each molecule and the lowest path's saddles were relaxed in ωB97X-D3(BJ), in def2-TZVP with def2-SVP on C and H. So were that path's intermediates, and the reactants' complex and the deepest one where the potential binds them by over 34 kJ/mol, in one whole spin. That functional also gave the harmonic vibrations (by finite differences), the dipoles, the Mayer bond orders and the Hirshfeld charges, whose free atoms are spherical, spin-restricted Hartree–Fock ones.", "energies": "Single points on those structures in def2-TZVPD, with no counterpoise correction. ωB97M-V is the main method, and each molecule has the spin that is lowest in it. Open shells are unrestricted, and so is a singlet saddle, pair's complex or molecule with a partly filled d shell, where ωB97X-D3(BJ) finds that lower. Those states were tested for stability only in that functional, from which the others start. The d⁰ molecules of Cr, Ru and Os were tested too, unless a doubt says otherwise, but are taken as open shells only where all four functionals prefer that by 8 kJ/mol or more, since exact exchange favours it. Other singlet molecules are restricted and untested. r²SCAN has no exact exchange, and usually puts barriers too low. Spin–orbit coupling is left out, but for the levels of free O, OH and halogen atoms, which are from separate first-order PBE0 runs in our DFT code.", "thermal_terms": "Ideal gases at 1 bar, of rigid rotors with unscaled harmonic vibrations, each in one conformer. The entropy of modes under about 100 cm⁻¹ is damped by Grimme's formula. All the methods share these terms.", "rates": "Transition-state theory from the free reactants over each saddle, with Eckart's tunnelling. That is in series with their meeting, as hard spheres 5 Å across, and with the products' parting, by detailed balance with such a meeting (or for a single product, with its falling apart at kT/h). They're forward rates, in the limit of high pressure, with any complex in a steady state. An error of 10 kJ/mol changes one eightfold at 300 °C. The shared entropies' error can be tenfold too, and isn't in the spread."}, "known_errors": ["Against measurements on small molecules, ωB97M-V missed three of our five marks. Its reaction enthalpies are off by 7 kJ/mol on average (8%) in 27 cases with no transition metal, which passed, and by 20 (24%) in 14 with one, which missed. Its 16 rates of abstraction are off threefold on average, which passed. Its 12 other rates are off twentyfold, and their changes between like cases by 106%, which missed. The worst are its only two of transition metals: Ti(NMe2)4 with NH3 is ten million times too slow, for no known reason, and Fe(CO)4 with H2, which changes spin, 20,000 times too fast. Its 20 activation energies are off by 7 kJ/mol (42%), which missed. In that order CCSD(T), which lacks that Ti case, is off by 6%, 16%, elevenfold, eightfold and 21%. Four more cases have no calculated rate. Nearly all the rates are of silanes and germanes, and none is of Mo, W, Ru, Rh or Ir, nor of an exchange between centres, a silylation, an addition to an oxo or a transfer of O.", "In 47 random cases with a rate, most of them small, a separate search from other random starts gave one over ten times higher in 1 (2%), by 300,000 times, and over ten times lower in 2.", "DFT refines only the potential's lowest saddle for a stage, unless that fails. "], "molecules": {"SiH(N(CH3)2)3": {"spin": "singlet", "reacting_bonds": ["C–H 1.10 Å, order 0.95"], "charges_e": ["C -0.06"], "dipole_D": 1.03, "symmetry_number": 3}, "NH2": {"spin": "doublet", "dipole_D": 1.95, "symmetry_number": 2}, "SiH(N(CH2)(CH3))(N(CH3)2)2": {"spin": "doublet", "dipole_D": 0.51, "symmetry_number": 1}, "NH3": {"spin": "singlet", "reacting_bonds": ["N–H 1.01 Å, order 1.00"], "charges_e": ["N -0.33"], "dipole_D": 1.7, "symmetry_number": 3}}, "reaction_enthalpy_at_298_K_kJ_mol": {"ωB97M-V": -68.6, "PW6B95-D3(BJ)": -70.8, "PBE0-D3(BJ)": -68.7, "r²SCAN-D4": -68.2, "range": "2.6 kJ/mol, 4% of their mean size", "signs": "agree"}, "of_which_zero_point_kJ_mol": 4.5, "reaction_entropy_at_298_K_J_mol_K": 10.7, "ωB97M-V_reaction_free_energy_at_1_bar_kJ_mol": {"100 °C": -72.7, "200 °C": -74.0, "300 °C": -75.3, "400 °C": -76.8}, "paths": [{"whole_spin": "doublet", "tries": 224, "path": "The lowest found. A lower one may exist.", "stages": [{"saddle_between": "the reactants' complex and the products' complex, by descents on the potential, whose saddle is like this one", "imaginary_mode_cm-1": "1059i", "enthalpy_over_the_free_reactants_at_298_K_kJ_mol": {"ωB97M-V": 10.7, "PW6B95-D3(BJ)": -3.7, "PBE0-D3(BJ)": -8.4, "r²SCAN-D4": -17.1, "range": "27.8 kJ/mol, 279% of their mean size", "signs": "differ"}, "of_which_zero_point_kJ_mol": -0.2, "entropy_at_298_K_J_mol_K": -135.9, "parting": ["C–H 1.23 Å, order 0.69"], "forming": ["N–H 1.45 Å, order 0.35"], "charge_on_the_first_reactants_atoms_e": 0.1, "spin_on_them": 0.4, "structure_Å": "C 0.00 0.00 0.00; H 0.33 -0.38 0.98; H -0.17 -0.88 -0.66; H 0.83 0.59 -0.43; N -1.19 0.81 0.15; C -1.67 1.39 -1.09; H -2.62 1.92 -0.94; H -0.93 2.11 -1.50; H -1.84 0.62 -1.87; Si -2.12 0.73 1.58; H -1.17 0.64 2.73; N -3.13 -0.66 1.68; C -3.89 -1.12 0.54; H -4.96 -0.85 0.61; H -3.83 -2.22 0.44; H -3.49 -0.68 -0.39; C -3.56 -1.20 2.95; H -3.51 -2.31 2.94; H -4.60 -0.92 3.20; H -2.91 -0.84 3.76; N -3.07 2.17 1.70; C -4.48 2.17 1.67; H -4.86 2.31 0.51; H -4.92 3.02 2.21; H -4.91 1.22 2.01; C -2.44 3.47 1.51; H -2.77 4.18 2.29; H -1.35 3.38 1.57; H -2.69 3.90 0.52; N -5.20 2.37 -0.90; H -5.90 3.12 -0.84; H -5.76 1.52 -0.93"}]}], "rates": {"°C": [100, 200, 300, 400], "log10_rate_constant_cm3_per_molecule_and_s": {"ωB97M-V": [-14.8, -14.4, -14.2, -13.9], "PW6B95-D3(BJ)": [-13.2, -13.2, -13.1, -13.1], "PBE0-D3(BJ)": [-12.4, -12.5, -12.6, -12.6], "r²SCAN-D4": [-11.2, -11.6, -11.8, -11.9], "range": [3.6, 2.8, 2.4, 2.0]}, "ωB97M-V_log10_chance_per_collision": [-5.5, -5.3, -5.0, -4.8], "ωB97M-V_limited_at_300_°C_by": "a saddle", "ωB97M-V_tunnelling_factor_at_the_highest_saddle": [2.0, 1.5, 1.3, 1.2]}, "run_times": ["search over shapes, conformers and spins, with the learned potential OrbMol-v2, 2 runs (28 to 29 atoms): 83 to 112 s each on 16 vCPUs (AMD EPYC).", "ωB97X-D3(BJ) relaxations and vibrations, and single points in four functionals, in PySCF, 2 runs (28 to 29 atoms): 1,733 to 2,959 s each on 16 vCPUs (AMD EPYC).", "search over shapes, conformers and spins, with the learned potential OrbMol-v2, 2 runs (3 to 4 atoms): 9 to 12 s each on 4 vCPUs (AMD EPYC).", "ωB97X-D3(BJ) relaxations and vibrations, and single points in four functionals, in PySCF, 2 runs (3 to 4 atoms): 12 to 16 s each on 4 vCPUs (AMD EPYC).", "search for a reaction's path, with the learned potential OrbMol-v2, 2 runs (32 atoms): 1,585 to 2,498 s each on 16 vCPUs (AMD EPYC).", "ωB97X-D3(BJ) saddle search and vibrations, and single points in four functionals, in PySCF (32 atoms): 3,981 s on 16 vCPUs (Intel Xeon)."]}